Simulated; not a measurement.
{"series": "Ordered monolayers: R–NH₂ → RNH₂*; bare ZrN(100); 4.77 molecules per nm²", "what_changes": "the tail", "about": "These values are gathered from the members' own records, and the series may have further members that aren't given here. A pair of members is compared in the methods that have both. The methods disagree on it if two put it in opposite orders, each by more than any stated margin, and it's otherwise too close to tell if one is within that margin. Signs are counted likewise. A percentage is null where the mean size is within the margin. Agreement between methods doesn't show that they're right.", "quantities": [{"quantity": "the energy of the equation, per molecule, in eV", "methods_and_checks": ["Plane-wave PAW DFT in VASP 6.6.1, at 0 K with no vibrations. rev-vdW-DF2 relaxed the structures, and r²SCAN+rVV10, optB88-vdW and BEEF-vdW are single points on those. This slab is thin: with four more planes, one layer's change of work function went from 0.13 to 0.28 eV, and the energy moved by at most 0.05 eV (4%). These calculations missed our marks against measured monolayers, as their changes of work function are off by 69 to 87%, mostly too negative, and their energies are unchecked. A second, harder search of 55 random layers found a packing over 0.1 eV lower for 3 of them, by up to 0.3 eV (16%). It moved their changes of work function, which depend strongly on the packing, by about 0.14 eV (12%) on average, and by up to 1.6 eV."], "members": [{"member": "R = butyl", "rev-vdW-DF2": -1.18, "r²SCAN+rVV10": -1.25, "optB88-vdW": -1.36, "BEEF-vdW": -0.93}, {"member": "R = phenyl", "rev-vdW-DF2": -1.05, "r²SCAN+rVV10": -1.18, "optB88-vdW": -1.25, "BEEF-vdW": -0.63}, {"member": "R = octyl", "rev-vdW-DF2": -1.51, "r²SCAN+rVV10": -1.59, "optB88-vdW": -1.82, "BEEF-vdW": -1.21}, {"member": "R = dodecyl", "rev-vdW-DF2": -1.83, "r²SCAN+rVV10": -1.9, "optB88-vdW": -2.27, "BEEF-vdW": -1.48}, {"member": "R = octadecyl", "rev-vdW-DF2": -2.31, "r²SCAN+rVV10": -2.37, "optB88-vdW": -2.96, "BEEF-vdW": -1.9}], "agreement": {"margin": 0.1, "all methods": {"on_each_member's_sign": {"agree": 5, "disagree": 0}, "on_each_pair's_order": {"agree": 9, "disagree": 0, "too_close_to_tell": 1}}, "r²SCAN+rVV10 against rev-vdW-DF2": {"on_each_member's_sign": {"agree": 5, "disagree": 0}, "on_each_pair's_order": {"agree": 9, "disagree": 0, "too_close_to_tell": 1}, "mean_difference": -0.082, "mean_absolute_difference_as_percent_of_the_mean_size": 5.2, "mean_absolute_difference_in_changes_between_members_as_percent_of_their_mean_size": 4.7}, "optB88-vdW against rev-vdW-DF2": {"on_each_member's_sign": {"agree": 5, "disagree": 0}, "on_each_pair's_order": {"agree": 10, "disagree": 0}, "mean_difference": -0.356, "mean_absolute_difference_as_percent_of_the_mean_size": 22.6, "mean_absolute_difference_in_changes_between_members_as_percent_of_their_mean_size": 37.2}, "BEEF-vdW against rev-vdW-DF2": {"on_each_member's_sign": {"agree": 5, "disagree": 0}, "on_each_pair's_order": {"agree": 10, "disagree": 0}, "mean_difference": 0.346, "mean_absolute_difference_as_percent_of_the_mean_size": 22.0, "mean_absolute_difference_in_changes_between_members_as_percent_of_their_mean_size": 14.2}}}, {"quantity": "the change of work function, in eV"}]}